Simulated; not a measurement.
{"material": "Fm-3m GeTe(111) on P6₃mc CdSe(10-10)", "family": "junctions of semiconductors and insulators", "design": {"substrate": "CdSe", "film": "GeTe Fm-3m", "fit": 1}, "method": "One abrupt interface between two stoichiometric slabs in vacuum, at 0 K, with the film strained to the substrate. Indices are on the axes of each space group's standard setting. Each crystal was relaxed beforehand in r²SCAN+rVV10 in VASP. The learned potential PET-MAD ranked its faces and endings, and with D3 chose the arrangement, and but for magnetic metals and some other magnets set the film's thinning and inner displacements and each slab's far face, which DFT holds as they are. r²SCAN+rVV10 in our DFT code (PAW, 480 eV, dipole correction) relaxed up to 6 Å on each side of the interface, and the same atoms of each slab alone, for up to three pairs of endings. The values are those of the pair with the highest work of separation less the cost of its two cuts, which is the potential's less what the bare slabs gain in DFT. Band edges are those of the unstrained bulk crystals in HSE06, plus any spin–orbit shift from r²SCAN in VASP, lined up by the atoms' potentials in each slab's middle, and followed to the interface along any field there.", "check_against_measurements": {"summary": "The valence offsets were compared with published measurements on 103 pairs, whatever face was measured, and the conduction offsets on 40, many of them derived from measured gaps. They were 0.91 and 0.93 eV off (root mean square). Half of the valence offsets were within 0.38 eV, but 19 missed by over 1 eV, and the worst by 3.9 eV. Sorted afterwards, those with a face that is said to be made neutral by a partly filled plane, or with a warning of a field, did no better than predicting no change, and those with a gap of over 6 eV were about 1.2 eV off. The work and the dipole are unchecked. About a fifth of the library was added after this comparison: most of its magnets, ordered alloys and semimetals, every crystal of over 24 atoms, and those with Pr, Nd or a noble gas.", "properties": {"valence offset": {"bar": "missed, with a mean error in a change of 0.92 eV, against a bar of 0.35 and 1.76 for predicting no change", "least_change_taken_as_resolved": "0.95 eV"}, "conduction offset": {"bar": "missed, with a mean error in a change of 0.70 eV, against a bar of 0.35 and 1.42 for predicting no change", "least_change_taken_as_resolved": "0.95 eV"}}}, "known_limit": "Our DFT code often warns that a k-mesh, which is shifted off Γ, lacks the crystal's symmetry. For 107 bulk crystals with that warning, the HSE06 gaps were within 0.1 eV of VASP's. Its effect on the slabs is untested.", "warnings": ["Spin–orbit coupling may close or invert GeTe's gap, which these edges don't allow for, so they may be out by a few tenths of an eV.", "Nothing tests how far the two crystals would react in time, or whether this interface could be grown. Other faces, endings or oxygen contents can give very different values."], "caution": "Some of these results are doubtful; see the notes after them.", "substrate": {"formula": "CdSe", "space_group": "P6_3mc", "lattice_lengths_A": [4.328, 4.328, 7.049], "face": "(10-10)", "cells_in_the_ending": 1, "outer_planes_before_relaxing": "CdSe, CdSe at 1.2 Å", "on_the_relaxed_bare_face": "each element's outermost atom lies at a depth of 0.0 Å for Se and 0.8 Å for Cd", "hse06_gap_eV": 1.46, "r2scan_rvv10_gap_without_spin_orbit_coupling_eV": 1.08, "spin_orbit_coupling_included": true, "bare_ionisation_energy_eV": 6.23, "bare_electron_affinity_eV": 4.77}, "film": {"formula": "GeTe", "space_group": "Fm-3m", "lattice_lengths_A": [5.945, 5.945, 5.945], "face": "(111)", "cells_in_the_ending": 2, "outer_planes_before_relaxing": "Ge, Te₂ at 1.7 Å", "on_the_relaxed_bare_face": "each element's outermost atom lies at a depth of 0.0 Å for Ge and 1.3 Å for Te", "note": "The lattice lengths are the unstrained crystal's, and the bare levels the strained film's.", "hse06_gap_eV": 0.28, "r2scan_rvv10_gap_without_spin_orbit_coupling_eV": 0.12, "spin_orbit_coupling_included": true, "bare_ionisation_energy_eV": 4.42, "bare_electron_affinity_eV": 4.14}, "fit": "2 cells of GeTe(111) on 1 of CdSe(10-10), with [10-1] along [1-210], in 30.5 Å² and 52 atoms; the film is strained by +3.0% and −3.2% in the plane and +0.4% along its normal", "values": {"valence_offset_eV": 1.6, "conduction_offset_eV": 0.43, "work_of_separation_J_per_m2": 0.52, "shortest_distance_across_A": 2.51, "interface_dipole_eV": -0.21, "alignment": "a broken gap (type III), with the lower conduction edge in CdSe and the higher valence edge in GeTe"}, "standard_errors": {"valence_offset_eV": 0.2, "conduction_offset_eV": 0.2, "interface_dipole_eV": 0.2}, "definitions": {"valence_offset_eV": "The film's valence edge less the substrate's.", "conduction_offset_eV": "The film's conduction edge less the substrate's.", "work_of_separation_J_per_m2": "The energy to part the interface into two relaxed slabs, with the film still strained.", "shortest_distance_across_A": "The shortest distance between an atom of the substrate and one of the film.", "interface_dipole_eV": "How far joining raises the film's levels against the substrate's, from where a common vacuum level puts them.", "standard_errors": "Rough allowances for tied endings, a field in a slab, charge in r²SCAN's bands or a semimetal's gap on the k-mesh. They aren't statistical, and leave out the method's own error."}, "search": ["the learned potential PET-MAD, with D3's dispersion, relaxed 32 placings, and has a work of separation of 0.62 J/m² for this one", "CdSe ends, before relaxing and in one cell of its face, in CdSe, CdSe at 1.2 Å", "GeTe(111) is made neutral by a partly filled outer plane, and ends, before relaxing and in 2 cells of its face, in Ge, Te₂ at 1.7 Å"], "other_endings": [], "bonding": "shortest distance across 2.51 Å (Ge–Se, the film's atom first); contacts within 1.17 times their covalent radii and 0.7 Å of both atoms' shortest: Ge–Se 3.3 per nm² at 2.51 Å, Ge–Cd 3.3 per nm² at 2.86 Å, Te–Cd 3.3 per nm² at 2.90 Å", "structure": {"cell_A": [[4.328, 0.0, 0.0], [0.0, 7.049, 0.0], [0.0, 0.0, 60.48]], "symbols": "Cd Se Cd Se Cd Se Cd Se Cd Se Cd Se Cd Se Cd Se Cd Se Cd Se Cd Se Cd Se Ge Te Te Ge Ge Te Te Ge Ge Te Te Ge Ge Te Te Ge Ge Te Te Ge Ge Te Te Ge Ge Te Te Ge", "substrate_atoms": 24, "positions_from_the_learned_potential_A": [[2.17, 6.54, 8.36], [2.16, 4.15, 7.52], [0.0, 3.52, 8.87], [0.0, 0.8, 8.99], [0.0, 7.0, 11.51], [4.33, 4.35, 11.43], [2.16, 3.52, 12.7], [2.16, 0.87, 12.7], [2.16, 7.05, 15.2], [2.16, 4.39, 15.2], [0.0, 3.52, 16.45], [0.0, 0.87, 16.45], [4.33, 7.05, 18.95], [4.33, 4.39, 18.95], [2.16, 3.52, 20.2], [2.16, 0.87, 20.2], [2.16, 7.05, 22.7], [2.16, 4.39, 22.7], [0.0, 3.57, 23.97], [4.33, 0.92, 23.88], [0.01, 7.03, 26.31], [0.01, 4.38, 26.54], [2.17, 3.75, 27.99], [2.17, 1.04, 27.47], [2.18, 0.74, 52.96], [0.03, 6.6, 51.59], [2.19, 3.11, 51.6], [0.02, 2.06, 50.08], [2.16, 5.62, 49.57], [2.18, 0.86, 48.03], [0.02, 4.39, 48.09], [2.18, 3.33, 46.33], [0.01, 6.85, 46.33], [0.01, 2.15, 44.61], [2.18, 5.68, 44.61], [0.01, 4.5, 42.89], [2.18, 0.98, 42.89], [2.18, 3.33, 41.17], [0.01, 6.85, 41.17], [2.18, 5.68, 39.44], [0.01, 2.15, 39.44], [0.01, 4.5, 37.72], [2.18, 0.98, 37.72], [0.01, 6.85, 36.0], [2.18, 3.33, 36.0], [2.18, 5.72, 34.37], [0.01, 2.2, 34.26], [2.17, 1.2, 32.69], [0.01, 4.64, 32.34], [0.01, 0.03, 30.75], [2.18, 3.42, 30.92], [2.17, 6.32, 29.22]], "relaxed_positions_A": [[2.17, 6.54, 8.36], [2.16, 4.15, 7.52], [0.0, 3.52, 8.87], [0.0, 0.8, 8.99], [0.0, 7.0, 11.51], [4.33, 4.35, 11.43], [2.16, 3.52, 12.7], [2.16, 0.87, 12.7], [2.16, 7.05, 15.2], [2.16, 4.39, 15.2], [0.0, 3.52, 16.45], [0.0, 0.87, 16.45], [4.33, 7.05, 18.95], [4.33, 4.39, 18.95], [2.16, 3.52, 20.2], [2.16, 0.87, 20.2], [2.16, 7.05, 22.7], [2.16, 4.39, 22.7], [0.0, 3.58, 24.01], [4.33, 0.93, 23.86], [0.01, 7.06, 26.3], [0.01, 4.42, 26.54], [2.17, 3.72, 27.99], [2.17, 1.04, 27.45], [2.18, 0.71, 52.94], [0.02, 6.57, 51.57], [2.18, 3.08, 51.59], [0.01, 2.03, 50.06], [2.16, 5.59, 49.55], [2.18, 0.83, 48.02], [0.01, 4.36, 48.08], [2.17, 3.3, 46.32], [0.01, 6.82, 46.32], [0.01, 2.12, 44.6], [2.17, 5.65, 44.6], [0.01, 4.47, 42.88], [2.17, 0.95, 42.88], [2.17, 3.3, 41.15], [0.01, 6.82, 41.15], [2.17, 5.65, 39.43], [0.01, 2.12, 39.43], [0.01, 4.47, 37.71], [2.17, 0.95, 37.71], [0.01, 6.82, 35.98], [2.17, 3.3, 35.98], [2.17, 5.71, 34.3], [0.01, 2.21, 34.26], [2.17, 1.15, 32.76], [0.01, 4.64, 32.29], [0.01, 0.07, 30.74], [2.17, 3.4, 30.88], [2.17, 6.3, 29.21]], "largest_force_eV_per_A": 0.032}, "notes_on_the_results": {"warnings": ["GeTe's bare levels, and so the dipole, are those of its partly filled plane, and may be far from a real surface's. So may the line-up, where the crystals hardly bond.", "In r²SCAN's narrower gaps the two crystals' bands overlap, so charge that passes between them may make the offsets too small."]}, "run_times": ["structure search with the learned potential PET-MAD and D3 (52 atoms): 77 s on 16 vCPUs (Intel Xeon).", "r²SCAN+rVV10 potentials and edges of a bulk crystal in our DFT code, 2 runs (2 to 4 atoms): 3 to 6 s each on 16 vCPUs (AMD EPYC).", "HSE06 band edges of a bulk crystal in our DFT code, 2 runs (2 to 4 atoms): 5 to 26 s each on 16 vCPUs (AMD EPYC, Intel Xeon).", "r²SCAN+rVV10 relaxation of a slab in our DFT code, 3 runs (24 to 52 atoms): 36 to 118 s each on 16 vCPUs (AMD EPYC, Intel Xeon).", "r²SCAN+rVV10 single point of a slab in our DFT code, 3 runs (24 to 52 atoms): 20 to 186 s each on 16 vCPUs (AMD EPYC, Intel Xeon)."]}